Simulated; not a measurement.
{"formula": "La2O2(SeO3)", "space_group": "Pc", "property": "band gap", "method": {"name": "HSE06, without phonons or spin–orbit coupling, but for the values that name the coupling", "program": "dft", "known_error": "In our tests on crystals other than halides to which it gave 4 to 6 eV, HSE06 missed 14 measured band gaps by 0.4 eV on average, nearly always too narrow, and 28 edges of absorption by as much, either way."}, "notes": ["HSE06's band edges were sought on its k-mesh, at points where the ground state's bands lie at or near their edges, and where its own levels pointed to a narrower gap. So a place that symmetry doesn't fix is usually taken from those bands, and is only rough.", "Coordinates of k are in the reciprocal axes of the conventional cell."], "caution": "The crystal's structure or ground state is in some doubt; see the notes after the results.", "structure": {"cell": {"a": 8.858, "b": 11.278, "c": 5.719, "beta": 108.39}, "sites": [["La", "2a", 0, 0.1097, 0], ["La", "2a", 0.338, 0.1154, 0.6548], ["La", "2a", 0.6402, 0.3838, 0.8163], ["La", "2a", 0.6615, 0.111, 0.3373], ["Se", "2a", 0.3237, 0.3697, 0.1417], ["Se", "2a", 0.9628, 0.3645, 0.4531], ["O", "2a", 0.0286, 0.2518, 0.6532], ["O", "2a", 0.1654, 0.0007, 0.8298], ["O", "2a", 0.2466, 0.261, 0.2734], ["O", "2a", 0.4498, 0.2902, 0.0253], ["O", "2a", 0.4567, 0.4427, 0.3846], ["O", "2a", 0.4938, 0.0119, 0.9921], ["O", "2a", 0.6073, 0.2129, 0.6736], ["O", "2a", 0.8197, 0.4312, 0.5529], ["O", "2a", 0.8339, 0.0018, 0.1665], ["O", "2a", 0.8457, 0.2883, 0.1967]], "relaxed_in": "r²SCAN", "starting_structure": "a guess, made by putting other elements into another crystal's structure, and relaxing or resizing it with learned potentials"}, "values": {"band_gap_eV": 4.96, "gap_type": "indirect", "valence_top_at": "Γ", "conduction_bottom_at": "near k = (0.64, 0.48, −0.33)", "least_direct_gap_eV": 5.0, "least_direct_gap_at": "near k = (0.68, 0.46, −0.38)", "band_gap_with_spin_orbit_eV": 4.95}, "ground_state": {"method": "r²SCAN", "program": "dft", "energy_above_hull_meV_per_atom": 8, "band_gap_eV": 4.0, "magnetic_order": "none"}, "notes_on_the_results": {"notes": ["The gap with spin–orbit coupling is HSE06's, less the 0.01 eV that the coupling takes from the gap in r²SCAN on this structure.", "The remaining notes are on the crystal's structure and ground state.", "The crystal lies 8 meV per atom above another structure of this formula, one from our own calculations in space group Cmc2_1."]}, "run_times": {"this_property": ["HSE06 single point with band energies (32 atoms, 12 k-points, bands at 9 k-points): 65 s on 16 vCPUs (AMD EPYC).", "r²SCAN+SOC single point with band energies (32 atoms, 24 k-points, with a search for the band edges over many further k-points): 4.3 min on 16 vCPUs (AMD EPYC).", "Together these used 87 vCPU-minutes.", "Of these, the runs added for a study of the band edges with spin–orbit coupling (methods run: r²SCAN+SOC) used 69 vCPU-minutes.", "A calculation may also rest on runs that weren't added for it."]}}